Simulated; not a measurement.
{"series": "Ordered monolayers: R–COOH → RCOO* + ½ H₂; bare Au(111); 2.29 molecules per nm²", "what_changes": "the tail", "about": "These values are gathered from the members' own records, and the series may have further members that aren't given here. A pair of members is compared in the methods that have both. The methods disagree on it if two put it in opposite orders, each by more than any stated margin, and it's otherwise too close to tell if one is within that margin. Signs are counted likewise. A percentage is null where the mean size is within the margin. Agreement between methods doesn't show that they're right.", "quantities": [{"quantity": "the energy of the equation, per molecule, in eV", "methods_and_checks": ["Plane-wave PAW DFT in VASP 6.6.1, at 0 K with no vibrations. rev-vdW-DF2 relaxed the structures, and r²SCAN+rVV10, optB88-vdW and BEEF-vdW are single points on those. These calculations missed our marks against measured monolayers, as their changes of work function are off by 69 to 87%, mostly too negative, and their energies are unchecked. A second, harder search of 55 random layers found a packing over 0.1 eV lower for 3 of them, by up to 0.3 eV (16%). It moved their changes of work function, which depend strongly on the packing, by about 0.14 eV (12%) on average, and by up to 1.6 eV."], "members": [{"member": "R = 1H,1H,2H,2H-perfluorohexyl", "rev-vdW-DF2": -0.15, "r²SCAN+rVV10": -0.34, "optB88-vdW": -0.47, "BEEF-vdW": 0.08}, {"member": "R = 1H,1H,2H,2H-perfluorodecyl", "rev-vdW-DF2": -0.34, "r²SCAN+rVV10": -0.59, "optB88-vdW": -0.84, "BEEF-vdW": -0.27}], "agreement": {"margin": 0.1, "all methods": {"on_each_member's_sign": {"agree": 1, "disagree": 0, "too_close_to_tell": 1}, "on_each_pair's_order": {"agree": 1, "disagree": 0}}, "r²SCAN+rVV10 against rev-vdW-DF2": {"on_each_member's_sign": {"agree": 2, "disagree": 0}, "on_each_pair's_order": {"agree": 1, "disagree": 0}, "mean_difference": -0.22, "mean_absolute_difference_as_percent_of_the_mean_size": 89.8, "mean_absolute_difference_in_changes_between_members_as_percent_of_their_mean_size": 31.6}, "optB88-vdW against rev-vdW-DF2": {"on_each_member's_sign": {"agree": 2, "disagree": 0}, "on_each_pair's_order": {"agree": 1, "disagree": 0}, "mean_difference": -0.41, "mean_absolute_difference_as_percent_of_the_mean_size": 167.3, "mean_absolute_difference_in_changes_between_members_as_percent_of_their_mean_size": 94.7}, "BEEF-vdW against rev-vdW-DF2": {"on_each_member's_sign": {"agree": 1, "disagree": 0, "too_close_to_tell": 1}, "on_each_pair's_order": {"agree": 1, "disagree": 0}, "mean_difference": 0.15, "mean_absolute_difference_as_percent_of_the_mean_size": 61.2, "mean_absolute_difference_in_changes_between_members_as_percent_of_their_mean_size": 84.2}}}, {"quantity": "the change of work function, in eV", "methods_and_checks": ["Plane-wave PAW DFT in VASP 6.6.1, at 0 K with no vibrations. rev-vdW-DF2 relaxed the structures, and r²SCAN+rVV10, optB88-vdW and BEEF-vdW are single points on those. These calculations missed our marks against measured monolayers, as their changes of work function are off by 69 to 87%, mostly too negative, and their energies are unchecked. A second, harder search of 55 random layers found a packing over 0.1 eV lower for 3 of them, by up to 0.3 eV (16%). It moved their changes of work function, which depend strongly on the packing, by about 0.14 eV (12%) on average, and by up to 1.6 eV."], "members": [{"member": "R = 1H,1H,2H,2H-perfluorohexyl", "rev-vdW-DF2": 0.58, "r²SCAN+rVV10": 0.67, "optB88-vdW": 0.62, "BEEF-vdW": 0.74}, {"member": "R = 1H,1H,2H,2H-perfluorodecyl", "rev-vdW-DF2": 0.68, "r²SCAN+rVV10": 0.77, "optB88-vdW": 0.72, "BEEF-vdW": 0.86}], "agreement": {"margin": 0.3, "all methods": {"on_each_member's_sign": {"agree": 2, "disagree": 0}, "on_each_pair's_order": {"agree": 0, "disagree": 0, "too_close_to_tell": 1}}, "r²SCAN+rVV10 against rev-vdW-DF2": {"on_each_member's_sign": {"agree": 2, "disagree": 0}, "on_each_pair's_order": {"agree": 0, "disagree": 0, "too_close_to_tell": 1}, "mean_difference": 0.09, "mean_absolute_difference_as_percent_of_the_mean_size": 14.3, "mean_absolute_difference_in_changes_between_members_as_percent_of_their_mean_size": null}, "optB88-vdW against rev-vdW-DF2": {"on_each_member's_sign": {"agree": 2, "disagree": 0}, "on_each_pair's_order": {"agree": 0, "disagree": 0, "too_close_to_tell": 1}, "mean_difference": 0.04, "mean_absolute_difference_as_percent_of_the_mean_size": 6.3, "mean_absolute_difference_in_changes_between_members_as_percent_of_their_mean_size": null}, "BEEF-vdW against rev-vdW-DF2": {"on_each_member's_sign": {"agree": 2, "disagree": 0}, "on_each_pair's_order": {"agree": 0, "disagree": 0, "too_close_to_tell": 1}, "mean_difference": 0.17, "mean_absolute_difference_as_percent_of_the_mean_size": 27.0, "mean_absolute_difference_in_changes_between_members_as_percent_of_their_mean_size": null}}}]}